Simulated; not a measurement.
{"material": "amorphous As₃₁Si₁₄Ge₈Se₄₇", "family": "chalcogenide glasses", "design": {"Ge": 8, "As": 31, "Sb": 0, "Si": 14, "Ga": 0, "chalcogens": {"Se": 100}}, "nominal_atomic_percent": {"As": 31, "Si": 14, "Ge": 8, "Se": 47.0}, "method": "One small cell of this glass, which a learned potential quenched from the melt. r²SCAN-D3 in the DFT code relaxed the atoms without spin, in a cell whose volume the potential had set, and HSE06 was run on the result. A gap lies between a cell's highest filled and lowest empty levels at Γ. The gap without tail states leaves about four orbitals per hundred atoms out of each band. The formation energy is from the elements' crystals, with no correction. The quench is many orders of magnitude faster than any real melt's, and the glass has no hydrogen or pores, so a deposited film may be denser or lighter. This composition may crystallise or unmix when it is really melted. In tests r²SCAN-D3 lowered the potential's resting cells by 20 to 75 meV/atom, so the potential's structures are approximate.", "check_against_measurements": "None of these values has been checked against measurements.", "atoms_in_the_cell": {"As": 24, "Ge": 7, "Se": 37, "Si": 11}, "shows_crystalline_order": false, "formation_energy_ev_per_atom": -0.133, "r2scan_gap_ev": 0.391, "r2scan_gap_without_tail_states_ev": 1.838, "hse06_gap_ev": 0.679, "hse06_gap_without_tail_states_ev": 2.291, "relaxation": {"converged": true, "steps": 23, "energy_change_ev": -1.635, "largest_force_left_ev_per_angstrom": 0.043}, "structure_from_the_learned_potential": {"cubic_cell_side_angstrom": 13.385, "positions_angstrom": {"As": [[4.851, 8.703, 9.432], [2.598, 4.466, 11.322], [12.269, 5.975, 3.012], [0.256, 9.425, 3.274], [10.797, 11.374, 8.624], [2.63, 10.174, 7.344], [7.915, 3.072, 6.129], [13.226, 7.435, 4.827], [9.38, 7.765, 4.476], [5.007, 3.849, 11.101], [6.12, 12.738, 12.412], [4.633, 3.669, 4.925], [4.37, 11.089, 8.852], [11.93, 8.236, 1.939], [6.015, 11.359, 7.026], [8.826, 7.916, 10.258], [4.371, 10.301, 5.515], [2.699, 7.943, 8.422], [2.996, 6.666, 6.318], [0.815, 13.208, 7.223], [4.001, 4.588, 7.231], [12.446, 9.553, 8.636], [0.855, 5.358, 6.244], [7.546, 2.561, 8.559]], "Ge": [[12.655, 8.882, 13.023], [3.735, 1.293, 4.959], [6.265, 7.818, 7.661], [3.613, 5.197, 1.581], [5.595, 0.315, 6.334], [12.113, 12.292, 10.594], [4.583, 0.511, 2.698]], "Se": [[8.785, 0.486, 8.749], [9.799, 9.112, 2.471], [4.113, 0.418, 11.752], [7.585, 0.92, 5.13], [6.128, 5.443, 7.962], [12.054, 2.726, 13.264], [5.772, 2.216, 1.375], [9.46, 5.446, 0.348], [6.12, 12.019, 2.801], [1.387, 9.934, 13.241], [2.875, 12.627, 1.553], [2.669, 4.264, 3.709], [12.341, 12.749, 1.75], [12.532, 7.118, 11.46], [1.484, 6.47, 1.118], [10.099, 5.535, 3.921], [10.95, 10.353, 12.095], [10.343, 3.064, 6.366], [11.751, 2.35, 9.769], [5.618, 8.228, 5.408], [12.931, 2.213, 3.59], [1.278, 12.517, 4.923], [8.407, 2.591, 11.999], [0.588, 10.776, 10.008], [0.669, 2.213, 6.724], [2.402, 3.268, 0.164], [5.258, 10.557, 12.736], [0.075, 5.419, 8.531], [4.016, 8.969, 2.335], [9.45, 1.979, 2.187], [5.4, 1.515, 8.387], [2.004, 2.481, 10.12], [9.228, 5.56, 9.946], [11.286, 8.348, 5.855], [8.536, 8.511, 7.935], [10.958, 12.553, 5.08], [6.088, 5.696, 12.206]], "Si": [[1.859, 8.629, 1.687], [4.442, 2.366, 12.93], [8.226, 4.878, 11.898], [11.807, 12.929, 7.16], [11.675, 1.569, 1.796], [4.53, 11.063, 1.468], [0.284, 3.134, 8.781], [11.158, 8.643, 10.482], [9.849, 3.191, 0.289], [10.687, 1.447, 7.942], [12.768, 13.333, 3.92]]}}, "structure_relaxed_by_dft": {"cubic_cell_side_angstrom": 13.385, "positions_angstrom": {"As": [[4.539, 8.593, 9.45], [2.714, 4.411, 11.296], [12.921, 6.174, 4.22], [0.14, 9.66, 2.946], [10.965, 11.408, 8.624], [2.495, 10.191, 6.953], [7.906, 3.005, 6.072], [13.371, 8.438, 5.096], [9.546, 8.009, 4.397], [5.105, 3.611, 11.093], [5.635, 12.236, 11.391], [4.5, 3.636, 5.025], [4.091, 11.061, 9.06], [12.024, 8.033, 1.87], [6.012, 11.241, 7.523], [8.792, 7.886, 10.206], [4.589, 10.372, 5.652], [2.447, 8.098, 8.178], [2.811, 6.69, 6.123], [1.003, 13.303, 7.307], [3.721, 4.656, 7.215], [12.497, 9.475, 8.576], [0.752, 5.21, 6.214], [7.613, 2.521, 8.496]], "Ge": [[12.644, 8.862, 13.029], [4.064, 1.13, 4.977], [6.07, 7.769, 7.724], [3.706, 5.278, 1.714], [5.583, 0.089, 6.646], [12.323, 12.191, 10.71], [4.743, 0.295, 2.7]], "Se": [[8.774, 0.401, 8.564], [9.874, 8.992, 2.212], [3.728, 0.298, 11.733], [7.29, 0.829, 5.123], [5.903, 5.392, 8.018], [12.004, 3.007, 13.276], [5.776, 2.025, 1.355], [9.182, 5.428, 0.597], [6.303, 11.872, 2.585], [1.478, 9.753, 13.06], [2.929, 12.5, 1.697], [2.635, 4.178, 3.679], [12.648, 13.0, 1.679], [12.346, 7.031, 11.537], [1.522, 6.419, 1.187], [10.563, 5.841, 4.381], [10.949, 10.286, 11.998], [10.282, 2.89, 6.16], [11.652, 2.258, 9.686], [5.601, 8.2, 5.444], [12.973, 2.504, 3.557], [1.657, 12.974, 4.96], [8.396, 2.621, 11.987], [0.701, 10.606, 9.972], [0.778, 2.353, 6.775], [2.572, 3.393, 0.161], [4.98, 10.299, 12.678], [13.189, 5.483, 8.426], [4.006, 8.89, 2.391], [9.542, 1.868, 2.121], [5.399, 1.657, 8.43], [1.572, 2.53, 10.383], [9.18, 5.51, 10.113], [11.161, 9.083, 5.767], [8.413, 8.271, 7.883], [11.413, 12.529, 4.945], [5.935, 5.557, 12.257]], "Si": [[1.87, 8.612, 1.649], [4.468, 2.136, 12.886], [8.109, 4.893, 12.025], [12.001, 12.912, 7.133], [11.802, 1.747, 1.761], [4.571, 10.926, 1.431], [0.106, 3.255, 8.774], [11.137, 8.578, 10.366], [9.764, 3.242, 0.329], [10.707, 1.355, 7.809], [13.054, 0.255, 3.853]]}}, "run_times": ["a learned potential's quench at 0.5 K/ps in LAMMPS, 4 melts to a run, 4 runs (400 atoms): 4,941 to 7,589 s each on 4 vCPUs (AMD EPYC, Intel Xeon).", "a learned potential's quench of 6 small cells in LAMMPS (78 atoms): 225 s on 4 vCPUs (AMD EPYC).", "r²SCAN-D3 relaxation, 6 runs (77 to 81 atoms): 93 to 1,005 s each on 16 vCPUs (Intel Xeon).", "r²SCAN-D3 single point, 6 runs (77 to 81 atoms): 15 to 28 s each on 16 vCPUs (Intel Xeon).", "HSE06 single point, 6 runs (77 to 81 atoms): 39 to 87 s each on 16 vCPUs (Intel Xeon)."]}